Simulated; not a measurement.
{"formula": "RaSr3Sn2", "space_group": "Pmc2_1", "property": "Bader charges", "method": {"name": "r²SCAN, with Bader's analysis of the density", "program": "our DFT code", "known_error": "In our tests on over 100 crystals, our DFT code's and VASP's mean charges of an element differed by 0.01 e in the median, and by about 0.3 e at most, in perchlorates, where our DFT code's match a calculation with all the electrons."}, "notes": ["Sites are numbered by element in the order of the structure's list, and are given only where an element's atoms differ by 0.05 e or more.", "A Bader charge is not an oxidation state: in a salt it's usually smaller, and in an alloy it also counts how the atoms share the space.", "Our own script averages the atoms' charges, and gives any maximum of the density on a bond between two like atoms of a non-metal or metalloid to those atoms.", "The values leave out spin–orbit coupling.", "The remaining notes are on the crystal's structure and ground state.", "Nearly all the compounds of Ra from which the hull is built are copies of like elements' compounds, so a missing competing phase is likelier than usual."], "caution": "The crystal's structure or ground state is in some doubt; see the notes after the results.", "values": {"mean_charges_e": {"Ra": 1.13, "Sr": 1.28, "Sn": -2.49}, "charges_of_unlike_sites_e": {"Sr1": 1.26, "Sr2": 1.26, "Sr3": 1.32, "Sn1": -2.52, "Sn2": -2.45}, "mean_basin_volumes_Å3": {"Ra": 38.7, "Sr": 24.8, "Sn": 66.6}}, "structure": {"cell": {"a": 5.464, "b": 10.162, "c": 8.873}, "sites": [["Ra", "2a", 0, 0.0718, 0], ["Sr", "2a", 0, 0.3288, 0.3733], ["Sr", "2b", 0.5, 0.1801, 0.6698], ["Sr", "2b", 0.5, 0.429, 0.0472], ["Sn", "2a", 0, 0.3611, 0.7565], ["Sn", "2b", 0.5, 0.1492, 0.2823]], "relaxed_in": "r²SCAN", "starting_structure": "a guess, made by putting other elements into another crystal's structure, with its cell estimated from like compounds, by learned potentials and a fit to DFT's volumes"}, "ground_state": {"method": "r²SCAN", "program": "our DFT code", "energy_above_hull_meV_per_atom": 12, "magnetic_order": "none"}, "notes_on_the_results": {"notes": ["The remaining notes are on the crystal's structure and ground state.", "In r²SCAN, a gap as narrow as this crystal's is often half the real one, or less."]}, "run_times": {"this_property": ["Our DFT code, r²SCAN single point with Bader charges (12 atoms, 90 k-points): 96 s on 4 vCPUs (Intel Xeon)."]}}